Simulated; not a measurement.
{"formula": "SrNi2S4", "space_group": "P2_1/m", "property": "Seebeck coefficient against doping and temperature", "of": {"carriers": "electrons"}, "method": {"name": "Boltzmann equation at a constant relaxation time, on r²SCAN's bands with spin–orbit coupling", "program": "The DFT code and BoltzTraP2 26.3.1", "known_error": "In our tests on 18 doped crystals with gaps under 1 eV in r²SCAN, it missed 76 measured coefficients by 24 μV/K in the median, and nine in ten by under 100."}, "notes": ["BoltzTraP2 interpolated the bands from 173 k-points that symmetry leaves distinct, and misses further points near the edges by about 1 meV.", "Each mass is that of one parabolic band with as many electrons and the same conductivity or Seebeck coefficient. Those are of the electrons alone, and count the undoped crystal's own among them.", "The values without an axis are for grains of all orientations side by side. In so low a symmetry the axes are the conductivity's principal ones, which are found anew at each doping and temperature.", "While one sign of carrier conducts, the coefficient depends on how the relaxation time changes with energy, and not on its length. The second set of values has scattering in proportion to the density of states, which in doped crystals missed measurements by more, nearly always falling short, and sometimes had the wrong sign.", "The highest power factor is sought among the dopings of 10¹⁷ to 10²¹ per cm³ that give the coefficient the carriers' own sign, and leave the Fermi level within 0.5 eV of the gap.", "Doping only moves the Fermi level in the static crystal's bands, which is crude at 10²¹ per cm³. Phonon drag and polarons are left out, and whether the crystal can be so doped or so heated isn't calculated."], "caution": "Some of these results are doubtful; see the notes after them.", "structure": {"cell": {"a": 6.291, "b": 6.437, "c": 6.968, "beta": 107.98}, "sites": [["Sr", "2e", 0.2984, 0.25, 0.5007], ["Ni", "2a", 0, 0, 0], ["Ni", "2e", 0.5159, 0.25, 0.0066], ["S", "2e", 0.0369, 0.25, 0.7966], ["S", "2e", 0.8018, 0.25, 0.5048], ["S", "4f", 0.3636, 0.0065, 0.1384]], "relaxed_in": "r²SCAN", "starting_structure": "a guess, made by putting other elements into a known structure and scaling its cell"}, "values": {"net_doping_per_cm3": [1e+18, 1e+19, 1e+20, 1e+21], "seebeck_coefficient_microvolt_per_K": {"300 K": [-514, -317, -133, -31], "600 K": [-544, -396, -205, -58], "900 K": [-359, -374, -249, -84]}, "seebeck_coefficient_with_scattering_by_density_of_states_microvolt_per_K": {"300 K": [-477, -281, -104, -5], "600 K": [-534, -355, -164, -12], "900 K": [-397, -360, -201, -27]}, "seebeck_coefficient_by_axis_microvolt_per_K": {"best conducting": {"300 K": [-508, -312, -129, -33], "600 K": [-552, -393, -202, -63], "900 K": [-383, -383, -248, -88]}, "second": {"300 K": [-509, -312, -146, -26], "600 K": [-561, -411, -216, -49], "900 K": [-385, -389, -255, -73]}, "third": {"300 K": [-534, -336, -129, -32], "600 K": [-505, -390, -199, -56], "900 K": [-272, -333, -244, -88]}}, "conductivity_over_relaxation_time_1e18_per_ohm_m_s": {"300 K": [0.028, 0.28, 2.9, 24], "600 K": [0.034, 0.28, 2.8, 23], "900 K": [0.26, 0.4, 2.6, 20]}, "conductivity_over_relaxation_time_by_axis_1e18_per_ohm_m_s": {"best conducting": {"300 K": [0.049, 0.49, 4.8, 40], "600 K": [0.057, 0.47, 4.6, 38], "900 K": [0.42, 0.66, 4.2, 34]}, "second": {"300 K": [0.019, 0.18, 1.9, 18], "600 K": [0.024, 0.2, 2.0, 17], "900 K": [0.19, 0.3, 1.9, 15]}, "third": {"300 K": [0.017, 0.17, 1.8, 14], "600 K": [0.022, 0.18, 1.7, 13], "900 K": [0.17, 0.25, 1.6, 12]}}, "undoped_seebeck_coefficient_microvolt_per_K": {"600 K": -473, "900 K": -353}, "undoped_seebeck_coefficient_with_scattering_by_density_of_states_microvolt_per_K": {"600 K": -598, "900 K": -402}, "undoped_seebeck_coefficient_by_axis_microvolt_per_K": {"best conducting": {"600 K": -527, "900 K": -380}, "second": {"600 K": -323, "900 K": -381}, "third": {"600 K": -500, "900 K": -258}}, "undoped_conductivity_over_relaxation_time_1e18_per_ohm_m_s": {"600 K": 0.016, "900 K": 0.25}, "undoped_conductivity_over_relaxation_time_by_axis_1e18_per_ohm_m_s": {"best conducting": {"600 K": 0.025, "900 K": 0.4}, "second": {"600 K": 0.011, "900 K": 0.18}, "third": {"600 K": 0.011, "900 K": 0.17}}, "undoped_carriers_of_each_sign_per_cm3": {"600 K": 5e+17, "900 K": 8.7e+18}, "fermi_level_above_the_conduction_band_bottom_eV": {"300 K": [-0.09, -0.03, 0.06, 0.3], "600 K": [-0.22, -0.11, 0.02, 0.29], "900 K": [-0.23, -0.19, -0.03, 0.27]}, "conductivity_mass_in_electron_masses": {"300 K": [1.0, 0.99, 0.98, 1.2], "600 K": [1.0, 1.0, 1.0, 1.3], "900 K": [1.1, 1.1, 1.1, 1.4]}, "seebeck_mass_in_electron_masses": {"300 K": [1.2, 1.2, 1.1, 1.0], "600 K": [1.1, 1.1, 1.1, 0.99], "900 K": [1.1, 1.1, 1.1, 0.98]}, "highest_power_factor_over_relaxation_time_1e10_W_per_m_K2_s": {"300 K": 5.1, "600 K": 13, "900 K": 20}, "doping_at_that_power_factor_per_cm3": {"300 K": 9e+19, "600 K": 2e+20, "900 K": 3e+20}, "seebeck_coefficient_at_that_power_factor_microvolt_per_K": {"300 K": -144, "600 K": -147, "900 K": -160}, "gap_of_these_bands_eV": 0.68}, "ground_state": {"method": "r²SCAN", "program": "dft", "energy_above_hull_meV_per_atom": 86, "magnetic_order": "none"}, "notes_on_the_results": {"notes": ["The undoped crystal's own electrons and holes change the coefficient by 10 μV/K or more up to 10¹⁸ per cm³ at 600 K and up to 10¹⁹ at 900 K, and the second set's often at heavier doping and lower temperature too. Those values hang on the gap, and on giving electrons and holes the same relaxation time. r²SCAN usually makes a gap too narrow.", "The bands have a gap of 0.68 eV, against a gap of 0.68 eV without spin–orbit coupling.", "Within 0.3 eV of their bottom, the conduction bands have minima at the zone-boundary point k = (0.5, 0, −0.5) (one valley). Here k is in the reciprocal axes of the conventional cell. Valleys with a barrier of under 15 meV between them count as one.", "The undoped values hang on the gap, and the coefficient above all on the assumption that electrons and holes have the same relaxation time. At 300 K the gap is too wide for the sums to give them.", "The remaining notes are on the crystal's structure and ground state.", "At its size, the gap in r²SCAN is typically 20 to 40% too narrow, by our tests, and can be under half the real one."]}, "run_times": {"this_property": ["r²SCAN+SOC single point with band energies, 3 runs (14 atoms, 72 k-points): from 18 s (bands at 26 k-points) to 63 s (bands at 135 k-points) on 16 vCPUs (Intel Xeon), summing to 1.9 min.", "BoltzTraP2, band interpolation and Boltzmann transport (14 atoms, 18 bands, 173 irreducible k-points): 5 s on 4 vCPUs (AMD EPYC).", "BoltzTraP2, band interpolation and search for valleys (14 atoms, 18 bands, 173 irreducible k-points): 2 s on 4 vCPUs (AMD EPYC).", "Together these used 31 vCPU-minutes."]}}